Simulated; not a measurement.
{"title": "Ordered monolayers of R–PO(OH)₂ (R = octadecyl) on bare monoclinic HfO₂(001)", "method": "Plane-wave PAW DFT in VASP 6.6.1, at 0 K with no vibrations. rev-vdW-DF2 relaxed the structures, and r²SCAN+rVV10, optB88-vdW and BEEF-vdW are single points on those. The three vdW-DFs use VASP's recommended PAW datasets at 500 eV, and r²SCAN+rVV10 harder ones at 600 eV. The single points have real-space projectors, a dipole correction and on a metal a finer mesh of k-points than the relaxations. Smearing is Gaussian, of 0.15 eV on a metal and otherwise 0.03, and energies are extrapolated to none. At each density, rigid molecules with extended chains were packed from random starts, the learned potential PET-MAD-S with D3 relaxed and varied the best of those, and DFT relaxed the lowest few. The free molecule is the lowest of up to four conformers, with its chain extended. A second search on the potential began from the lowest arrangements of the heads and their protons that it had found with ethyl tails.", "known_errors": "This kind of calculation missed our marks against measured monolayers, each of which was compared at its measured density, or else at the one with the lowest energy per molecule. For 33 layers the change of work function was off by 0.5 to 0.6 eV (69 to 87%, by the functional), mostly too negative, which is about as poor as guessing one value. Only 8 of those were measured from a clean face, and there rev-vdW-DF2 was off by 0.4 eV (56%). The tilts of 22 were off by 23° (109%), mostly too large. The thicknesses of 13 were off by 18%, and the densities of 18 by 19%, both mostly too small. The energies are unchecked. A second, harder search of 55 random layers found a packing over 0.1 eV lower for 3 of them, by up to 0.3 eV (16%). It moved their changes of work function, which depend strongly on the packing, by about 0.14 eV (12%) on average, and by up to 1.6 eV. Finer k-points moved 16 layers' energies by at most 0.02 eV (0.3% on average). The layer is a perfect crystal with at most three molecules in its cell, on a flat face. So small a cell can space the heads unevenly, which overstates a layer's crowding. A real layer has disordered chains, domains and pinholes, and may rebuild the face, as thiolates do on Cu, Ag and Au by binding adatoms. The search started from the stated form of the head, with acidic protons free to move, so another form may be lower. No barrier to forming the layer, or to its falling apart, was calculated. The energies leave out the entropy that a gas loses on binding, and any solvent, so they don't by themselves say which density forms. ", "face": {"name": "bare monoclinic HfO₂(001)", "made": "The slab was cut from the bulk crystal, with 4 trilayers, of which the lowest is held. Its back is bare and relaxed. It keeps the lattice constants of r²SCAN+rVV10, and was relaxed again in each layer's own cell.", "reference": "In some cells the clean face takes another form, which in rev-vdW-DF2 lowers its energy by 0.26 eV per nm², and changes its work function by +0.32 eV. The energies and changes of work function all count from that form, whose gain per area and vacuum level are from runs in one such cell."}, "molecule": {"formula": "C₁₈H₃₉O₃P", "smiles": "OP(=O)(O)CCCCCCCCCCCCCCCCCC", "R": "octadecyl"}, "equation": "R–PO(OH)₂ → RPO₃H* + H*", "notation": "* marks what is on the face, and a negative energy is downhill from the clean face and the gas. The H* is on one of the face's anions. A tilt is from the face's normal, and the thickness runs from the clean face's highest atom to each molecule's highest, both other than H, and is averaged over the cell's molecules. The change of work function is that of the vacuum level over the face, against that under the slab. It leaves out band bending.", "layers": [{"molecules_per_nm²": 3.79, "area_per_molecule_Å²": 26.4, "molecules_in_the_cell": 1, "k_points": "3×3", "energy_of_the_equation_per_molecule_eV": {"rev-vdW-DF2": -4.8, "r²SCAN+rVV10": -5.19, "optB88-vdW": -5.59, "BEEF-vdW": -3.75}, "energy_per_area_in_rev-vdW-DF2_eV_per_nm²": -18.2, "change_of_work_function_eV": {"rev-vdW-DF2": -1.86, "r²SCAN+rVV10": -1.88, "optB88-vdW": -1.87, "BEEF-vdW": -1.83}, "tilt_of_each_tail_degrees": [48], "thickness_Å": 17.2, "gauche_bonds_within_the_cell's_tails": 0, "each_molecule's_bonds_to_the_face_Å": ["O–Hf 2.17, O–Hf 2.25, O–Hf 2.44"], "packings_relaxed_with_the_potential": 240, "DFT's_other_packings_above_it_eV_per_molecule": [0.14, 0.15]}, {"molecules_per_nm²": 2.53, "area_per_molecule_Å²": 39.6, "molecules_in_the_cell": 2, "k_points": "2×3", "energy_of_the_equation_per_molecule_eV": {"rev-vdW-DF2": -4.97, "r²SCAN+rVV10": -5.41, "optB88-vdW": -5.71, "BEEF-vdW": -3.87}, "energy_per_area_in_rev-vdW-DF2_eV_per_nm²": -12.5, "change_of_work_function_eV": {"rev-vdW-DF2": -1.51, "r²SCAN+rVV10": -1.51, "optB88-vdW": -1.51, "BEEF-vdW": -1.44}, "tilt_of_each_tail_degrees": [65, 64], "thickness_Å": 12.2, "gauche_bonds_within_the_cell's_tails": 0, "each_molecule's_bonds_to_the_face_Å": ["O–Hf 2.16, O–Hf 2.21, O–Hf 2.33, O–Hf 2.35, O–Hf 2.50", "O–Hf 2.12, O–Hf 2.19, O–Hf 2.30"], "packings_relaxed_with_the_potential": 480, "DFT's_other_packings_above_it_eV_per_molecule": [0.03], "notes_on_the_results": {"doubts": ["Protons moved as it relaxed. In each cell the molecules have given 4 to the face, where by the equation they give 2. The values are of the relaxed structure.", "One of the face's O has moved by 2.8 Å under the layer, and the values include that change of the face."]}}], "between_the_densities": {"molecules_per_nm²_with_the_lowest_energy_per_molecule": {"rev-vdW-DF2": 2.53, "r²SCAN+rVV10": 2.53, "optB88-vdW": 2.53, "BEEF-vdW": 2.53}, "one_density_is_within_0.05_eV_of_the_lowest_in_every_method": true, "energy_of_each_added_molecule_eV": {"from 2.53 to 3.79 per nm²": {"rev-vdW-DF2": -4.5, "r²SCAN+rVV10": -4.7, "optB88-vdW": -5.3, "BEEF-vdW": -3.5}}, "note": "An added molecule's energy is a small difference between two layers, which magnifies their errors several times."}, "structure_of_one_layer": {"molecules_per_nm²": 3.79, "cell_Å": [[5.089, 0.0, 0.0], [0.0, 5.184, 0.0], [0.0, 0.0, 54.0]], "atoms_Å": ["O 4.04 3.69 1.00 held", "O 1.29 1.03 1.26 held", "Hf 2.81 4.95 1.89 held", "Hf 0.11 2.40 2.10 held", "O 1.55 3.67 2.67 held", "O 3.63 1.30 3.00 held", "O 3.94 3.97 3.57", "O 0.87 1.61 4.00", "Hf 2.48 2.81 4.46", "Hf 4.75 0.22 4.83", "O 1.25 4.19 5.28", "O 3.18 1.30 5.75", "O 3.61 3.85 6.16", "O 0.43 0.97 6.69", "Hf 2.08 4.96 7.10", "Hf 4.31 2.38 7.47", "O 0.85 3.55 7.92", "O 2.75 1.31 8.38", "O 3.19 3.96 8.79", "O -0.01 1.60 9.33", "Hf 1.66 2.75 9.73", "Hf 3.94 0.18 10.16", "O 0.51 4.21 10.58", "O 2.13 1.01 10.87", "O 4.42 1.28 11.97", "P 3.82 2.60 12.46", "O 3.06 3.42 11.35", "O 4.99 3.54 12.98", "C 2.78 2.39 13.91", "C 2.46 3.72 14.60", "C 1.48 3.56 15.76", "C 0.98 4.91 16.27", "C 0.01 4.79 17.45", "C -0.52 6.13 17.95", "C -1.49 5.99 19.13", "C -2.01 7.33 19.65", "C -2.98 7.19 20.83", "C -3.50 8.53 21.35", "C -4.47 8.38 22.53", "C -5.00 9.71 23.06", "C -5.97 9.56 24.23", "C -6.51 10.89 24.76", "C -7.48 10.72 25.93", "C -8.01 12.05 26.47", "C -8.99 11.89 27.63", "C -9.51 13.22 28.17", "H 5.44 3.93 12.15", "H 1.86 1.87 13.57", "H 3.32 1.69 14.58", "H 3.40 4.18 14.96", "H 2.04 4.42 13.86", "H 0.62 2.95 15.43", "H 1.96 3.00 16.58", "H 1.84 5.54 16.57", "H 0.48 5.44 15.44", "H -0.84 4.14 17.17", "H 0.52 4.26 18.29", "H 0.33 6.78 18.24", "H -1.03 6.65 17.12", "H -0.98 5.46 19.96", "H -2.34 5.35 18.84", "H -2.51 7.88 18.83", "H -1.16 7.97 19.95", "H -2.48 6.64 21.65", "H -3.83 6.55 20.52", "H -2.65 9.16 21.66", "H -4.01 9.07 20.53", "H -5.32 7.74 22.22", "H -3.97 7.83 23.35", "H -5.51 10.26 22.23", "H -4.15 10.35 23.36", "H -5.47 9.01 25.05", "H -6.82 8.91 23.92", "H -5.66 11.53 25.07", "H -7.01 11.43 23.94", "H -8.33 10.09 25.62", "H -6.97 10.17 26.75", "H -8.51 12.61 25.65", "H -7.16 12.68 26.80", "H -9.84 11.26 27.31", "H -8.50 11.32 28.45", "H -8.68 13.84 28.55", "H -10.01 13.80 27.38", "H -10.22 13.08 29.00", "H 1.43 0.27 10.86"]}, "run_times": ["rev-vdW-DF2 relaxation of a molecule in VASP, with the learned potential PET-MAD-S choosing the steps, 3 runs (61 atoms): 573 to 789 s each on 32 vCPUs (AMD EPYC).", "single points of a molecule in VASP, in rev-vdW-DF2, optB88-vdW, BEEF-vdW (61 atoms): 480 s on 32 vCPUs (AMD EPYC).", "single points of a molecule in VASP, in r²SCAN+rVV10 (61 atoms): 666 s on 32 vCPUs (Intel Xeon).", "search over packings with the learned potential PET-MAD-S and D3, 11 runs (37 to 85 atoms): 171 to 616 s each on 16 vCPUs (AMD EPYC, Intel Xeon).", "rev-vdW-DF2 relaxation in VASP, with the learned potential PET-MAD-S choosing the steps, 7 runs (72 to 194 atoms): 395 to 3,080 s each on 32 vCPUs (AMD EPYC, Intel Xeon).", "rev-vdW-DF2 relaxation in VASP, with the learned potential PET-MAD-S choosing the steps, 2 runs (24 atoms): 344 to 390 s each on 16 vCPUs (AMD EPYC).", "single points in VASP, in rev-vdW-DF2, optB88-vdW, BEEF-vdW, 3 runs (72 to 194 atoms): 231 to 2,057 s each on 32 vCPUs (AMD EPYC).", "single points in VASP, in r²SCAN+rVV10, 4 runs (24 to 194 atoms): 340 to 3,405 s each on 32 vCPUs (AMD EPYC).", "single points in VASP, in rev-vdW-DF2, with spin, 2 runs (85 to 194 atoms): 324 to 1,436 s each on 32 vCPUs (AMD EPYC, Intel Xeon).", "single points in VASP, in rev-vdW-DF2, optB88-vdW, BEEF-vdW (24 atoms): 328 s on 16 vCPUs (AMD EPYC).", "search over packings with the learned potential PET-MAD-S and D3, 11 runs (98 to 194 atoms): 724 to 3,367 s each on 32 vCPUs (AMD EPYC, Intel Xeon)."]}